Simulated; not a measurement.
{"material": "amorphous As₃₉Ge₁₃S₄₈", "family": "chalcogenide glasses", "design": {"Ge": 13, "As": 39, "Sb": 0, "Si": 0, "Ga": 0, "chalcogens": {"S": 100}}, "nominal_atomic_percent": {"As": 39, "Ge": 13, "S": 48.0}, "method": "One small cell of this glass, which a learned potential quenched from the melt. r²SCAN-D3 in the DFT code relaxed the atoms without spin, in a cell whose volume the potential had set, and HSE06 was run on the result. A gap lies between a cell's highest filled and lowest empty levels at Γ. The gap without tail states leaves about four orbitals per hundred atoms out of each band. The formation energy is from the elements' crystals, with no correction. The quench is many orders of magnitude faster than any real melt's, and the glass has no hydrogen or pores, so a deposited film may be denser or lighter. This composition may crystallise or unmix when it is really melted. In tests r²SCAN-D3 lowered the potential's resting cells by 20 to 75 meV/atom, so the potential's structures are approximate.", "check_against_measurements": "None of these values has been checked against measurements.", "atoms_in_the_cell": {"As": 32, "Ge": 10, "S": 39}, "shows_crystalline_order": false, "formation_energy_ev_per_atom": -0.105, "r2scan_gap_ev": 0.958, "r2scan_gap_without_tail_states_ev": 2.069, "hse06_gap_ev": 1.356, "hse06_gap_without_tail_states_ev": 2.603, "relaxation": {"converged": true, "steps": 22, "energy_change_ev": -1.935, "largest_force_left_ev_per_angstrom": 0.052}, "structure_from_the_learned_potential": {"cubic_cell_side_angstrom": 13.098, "positions_angstrom": {"As": [[6.102, 0.604, 0.577], [11.598, 4.409, 6.016], [11.038, 11.011, 6.535], [1.472, 6.527, 7.107], [0.484, 11.046, 0.225], [9.05, 0.371, 12.171], [12.137, 0.682, 1.374], [4.88, 10.677, 3.276], [3.455, 12.346, 6.006], [8.485, 3.652, 4.416], [4.195, 2.571, 6.634], [0.311, 9.853, 8.705], [9.812, 8.316, 8.174], [11.842, 5.42, 12.843], [0.174, 7.358, 9.197], [8.013, 6.997, 9.342], [2.161, 7.978, 12.94], [0.553, 4.507, 1.223], [3.186, 9.181, 4.48], [2.479, 4.053, 10.612], [2.739, 6.361, 2.797], [8.738, 10.522, 7.618], [9.242, 7.117, 6.055], [7.677, 11.724, 0.355], [5.626, 4.659, 2.542], [8.454, 5.278, 7.562], [10.763, 4.812, 8.347], [5.823, 12.624, 7.043], [2.639, 5.632, 0.387], [0.829, 0.66, 12.683], [12.988, 8.513, 0.437], [1.983, 1.93, 7.833]], "Ge": [[6.287, 12.324, 10.549], [9.475, 0.793, 4.812], [6.705, 7.892, 2.107], [11.709, 8.495, 11.361], [9.017, 6.994, 12.751], [11.951, 2.681, 10.772], [1.47, 11.575, 2.423], [2.165, 8.023, 10.5], [8.629, 10.427, 4.181], [3.12, 5.465, 8.62]], "S": [[10.895, 3.339, 12.618], [4.939, 9.168, 1.605], [8.055, 12.531, 3.699], [0.508, 5.94, 2.959], [11.52, 11.635, 0.965], [0.717, 4.513, 6.528], [2.13, 12.794, 7.763], [3.606, 12.182, 2.171], [11.342, 6.579, 5.443], [10.337, 6.156, 1.267], [0.408, 0.323, 3.147], [8.185, 0.291, 10.067], [3.363, 10.128, 6.505], [4.902, 0.504, 11.752], [11.147, 0.141, 6.141], [10.524, 2.688, 9.03], [9.633, 9.034, 12.188], [10.827, 10.26, 4.456], [1.124, 9.922, 3.878], [5.584, 1.51, 8.053], [4.807, 4.596, 7.456], [12.607, 0.55, 10.895], [8.606, 9.02, 2.428], [5.346, 11.32, 8.819], [4.079, 7.182, 9.718], [6.741, 10.566, 11.805], [9.199, 5.803, 10.85], [2.761, 1.942, 9.931], [7.382, 9.805, 5.935], [7.751, 2.01, 13.037], [10.009, 2.365, 3.295], [0.272, 4.354, 10.242], [6.498, 2.88, 3.601], [11.882, 10.485, 10.227], [8.398, 2.206, 6.169], [6.865, 6.782, 0.175], [3.594, 4.419, 3.559], [2.142, 10.2, 9.998], [6.372, 6.437, 3.796]]}}, "structure_relaxed_by_dft": {"cubic_cell_side_angstrom": 13.098, "positions_angstrom": {"As": [[6.6, 0.283, 0.771], [12.026, 4.356, 6.103], [11.188, 10.338, 6.331], [1.479, 7.167, 7.749], [0.494, 11.598, 0.271], [9.146, 0.51, 11.618], [12.625, 1.324, 1.513], [4.795, 10.174, 3.418], [3.421, 12.986, 5.749], [8.371, 2.996, 4.693], [4.017, 3.464, 6.522], [0.138, 10.38, 9.18], [9.929, 7.75, 8.03], [11.76, 5.504, 12.74], [13.067, 7.888, 9.597], [7.989, 6.513, 9.116], [1.691, 8.4, 0.326], [0.634, 4.551, 0.85], [2.889, 9.425, 4.83], [2.795, 4.138, 10.837], [2.668, 5.897, 2.955], [9.003, 10.046, 7.593], [9.055, 6.593, 6.022], [8.075, 11.622, 12.792], [5.75, 4.069, 2.367], [8.606, 4.691, 7.524], [10.981, 4.676, 8.326], [5.486, 0.116, 7.172], [2.566, 6.087, 0.462], [1.269, 0.861, 12.859], [12.418, 8.1, 0.671], [2.046, 2.706, 7.94]], "Ge": [[5.985, 12.785, 10.556], [9.713, 0.228, 4.694], [6.511, 7.444, 2.079], [11.421, 8.755, 11.732], [8.732, 6.442, 12.579], [12.291, 2.694, 10.736], [1.693, 11.852, 2.409], [1.977, 8.46, 10.985], [8.63, 9.931, 4.098], [3.139, 5.906, 9.084]], "S": [[11.032, 3.143, 12.453], [4.6, 8.563, 1.832], [8.524, 12.015, 3.328], [0.491, 5.273, 3.002], [11.659, 12.375, 1.174], [0.89, 5.528, 6.332], [1.705, 0.704, 7.016], [3.952, 11.898, 2.332], [10.805, 5.772, 4.869], [9.996, 5.692, 1.12], [1.112, 0.794, 3.11], [7.764, 0.812, 9.847], [3.232, 10.853, 6.535], [5.001, 0.628, 12.31], [11.496, 12.495, 5.71], [11.187, 2.475, 8.805], [9.223, 8.477, 11.742], [10.717, 9.274, 4.442], [1.088, 10.138, 3.756], [5.699, 2.348, 7.505], [4.674, 5.421, 7.519], [0.147, 0.716, 10.884], [8.229, 8.838, 2.176], [4.399, 12.529, 9.031], [3.951, 7.642, 10.28], [6.73, 10.802, 11.249], [8.805, 5.165, 10.753], [3.21, 2.237, 9.84], [7.45, 9.731, 5.981], [8.242, 1.743, 0.203], [10.093, 2.046, 3.47], [0.535, 4.546, 10.593], [6.382, 2.366, 3.749], [11.46, 10.673, 10.58], [8.454, 1.295, 6.189], [6.578, 6.528, 0.044], [3.554, 3.769, 2.902], [1.987, 10.638, 10.446], [6.391, 5.878, 3.672]]}}, "run_times": ["a learned potential's quench at 0.5 K/ps in LAMMPS, 4 melts to a run, 4 runs (400 atoms): 6,453 to 6,578 s each on 4 vCPUs (AMD EPYC).", "a learned potential's quench of 6 small cells in LAMMPS (82 atoms): 279 s on 4 vCPUs (AMD EPYC).", "r²SCAN-D3 relaxation, 6 runs (77 to 83 atoms): 130 to 197 s each on 16 vCPUs (AMD EPYC, Intel Xeon).", "r²SCAN-D3 single point, 6 runs (77 to 83 atoms): 6 to 21 s each on 16 vCPUs (AMD EPYC, Intel Xeon).", "HSE06 single point, 6 runs (77 to 83 atoms): 21 to 73 s each on 16 vCPUs (AMD EPYC, Intel Xeon)."]}